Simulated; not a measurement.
{"formula": "Ti2CuAl3", "space_group": "R-3m", "property": "Bader charges", "method": {"name": "r²SCAN, with Bader's analysis of the density", "program": "our DFT code", "known_error": "In our tests on over 100 crystals, our DFT code's and VASP's mean charges of an element differed by 0.01 e in the median, and by about 0.3 e at most, in perchlorates, where our DFT code's match a calculation with all the electrons."}, "notes": ["A Bader charge is not an oxidation state: in a salt it's usually smaller, and in an alloy it also counts how the atoms share the space.", "Our own script averages the atoms' charges, and gives any maximum of the density on a bond between two like atoms of a non-metal or metalloid to those atoms.", "Electrons between the atoms, as in an electride, count as an atom's unless the density has a maximum there.", "The remaining notes are on the crystal's structure and ground state.", "r²SCAN can give a metal moments that are too large, or that the real one lacks, and can choose the wrong order."], "structure": {"cell": {"a": 5.152, "c": 11.84}, "sites": [["Ti", "6c", 0, 0, 0.379], ["Cu", "3a", 0, 0, 0], ["Al", "9d", 0.5, 0, 0.5]], "relaxed_in": "r²SCAN", "starting_structure": "a guess, made by putting other elements into another crystal's structure, and relaxing or resizing it with learned potentials"}, "values": {"mean_charges_e": {"Ti": 1.03, "Cu": -2.34, "Al": 0.09}, "mean_basin_volumes_Å3": {"Ti": 12.8, "Cu": 22.0, "Al": 14.4}}, "ground_state": {"method": "r²SCAN", "program": "our DFT code", "energy_above_hull_meV_per_atom": 0, "magnetic_order": "ferromagnetic"}, "run_times": {"this_property": ["Our DFT code, r²SCAN single point with Bader charges (6 atoms, 10×10×10 k-mesh, spin-polarised): 48 s on 4 vCPUs (AMD EPYC)."]}}